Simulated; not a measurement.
{"material": "P2₁3 RhSi(100) on R-3c TeO₃(10-11)", "family": "metals on semiconductors and insulators", "design": {"substrate": "TeO3", "film": "RhSi", "fit": 1}, "method": "One abrupt interface between two stoichiometric slabs in vacuum, at 0 K, with the film strained to the substrate. Indices are on the axes of each space group's standard setting. Each crystal was relaxed beforehand in r²SCAN+rVV10 in VASP. The learned potential PET-MAD ranked its faces and endings, and with D3 chose the arrangement, and but for magnetic metals and some other magnets set the film's thinning and inner displacements and each slab's far face, which DFT holds as they are. r²SCAN+rVV10 in our DFT code (PAW, 480 eV, dipole correction) relaxed up to 6 Å on each side of the interface, and the same atoms of each slab alone, for up to three pairs of endings. The values are those of the pair with the highest work of separation less the cost of its two cuts, which is the potential's less what the bare slabs gain in DFT. Band edges are those of the unstrained bulk crystals in HSE06, plus any spin–orbit shift from r²SCAN in VASP, lined up by the atoms' potentials in each slab's middle, and followed to the interface along any field there.", "check_against_measurements": {"summary": "The barriers were compared with published measurements on 249 pairs, whatever face was measured and with a pair's two barriers related by its measured gap, and were 0.45 eV off for electrons and 0.53 for holes (root mean square), with the largest misses on wide gaps. Their differences between two substrates under one metal beat predicting none, though for electrons only narrowly without the gaps of over 5 eV, but those between two metals on one substrate didn't: they were 0.44 eV off against 0.38, though 70% of those measured at 0.2 eV or more had the right sign. The works were compared with those of 62 pairs, mostly from liquid drops on ceramics or glass and then raised by 28% (the median by which the solid metals' calculated surface energies exceed their liquids' measured surface tensions), and were 0.76 J/m² too high on average, most of all on nitrides, SiC and diamond, and their differences were worse than predicting none (1.04 against 0.54 J/m²). The dipole is unchecked. Where two metals' barriers were calculated to differ by 0.65 eV or more, the measured difference was typically a third of that, so a ranking of metals is the calculation's, and may not hold in real contacts. The 25 electron barriers that were calculated at 0.6 eV or less, with 1.5 eV or more for holes, were 0.5 eV too low on average. About a fifth of the library was added after this comparison: most of its magnets, ordered alloys and semimetals, every crystal of over 24 atoms, and those with Pr, Nd or a noble gas. Eleven electron barriers with those metals, seven of them Cr's, were then 0.77 eV off, or 0.43 without Cr on BN, which was 2.2 eV too low. Three more were stopped unfinished.", "properties": {"electron barrier": {"bar": "missed, with an error in a change of substrate of 0.63 eV, against a bar of 0.40 and 1.31 for predicting no change", "least_change_taken_as_resolved": "0.65 eV"}, "hole barrier": {"bar": "missed, with an error in a change of substrate of 0.80 eV, against a bar of 0.40 and 1.71 for predicting no change", "least_change_taken_as_resolved": "0.8 eV"}}, "failed": {"a barrier's change between two metals on one substrate": "an error of 0.44 eV, against a bar of 0.40 and 0.38 for predicting no change", "work of separation": "an error in a change of 1.04 J/m², against a bar of 0.45 and 0.54 for predicting no change"}}, "known_limit": "Against measurements of liquid metals on crystals with a gap, this method's works of separation did worse than predicting no change. They are those of ideal, clean faces, and can be many times the measured ones, above all on diamond, SiC and nitrides. Our DFT code often warns that a k-mesh, which is shifted off Γ, lacks the crystal's symmetry. For 107 bulk crystals with that warning, the HSE06 gaps were within 0.1 eV of VASP's. Its effect on the slabs is untested.", "warnings": ["Nothing tests how far the two crystals would react in time, or whether this interface could be grown. Other faces, endings or oxygen contents can give very different values."], "caution": "Some of these results are doubtful; see the notes after them.", "substrate": {"formula": "TeO3", "space_group": "R-3c", "lattice_lengths_A": [4.883, 4.883, 13.041], "face": "(10-11)", "cells_in_the_ending": 2, "outer_planes_before_relaxing": "O, O₂ at 0.6 Å, Te₂ at 1.0 Å, O₂ at 1.4 Å", "on_the_relaxed_bare_face": "each element's outermost atom lies at a depth of 0.0 Å for O and 1.2 Å for Te", "hse06_gap_eV": 3.15, "r2scan_rvv10_gap_without_spin_orbit_coupling_eV": 2.13, "spin_orbit_coupling_included": true, "bare_ionisation_energy_eV": 9.42, "bare_electron_affinity_eV": 6.28}, "film": {"formula": "RhSi", "space_group": "P2_13", "lattice_lengths_A": [4.678, 4.678, 4.678], "face": "(100)", "cells_in_the_ending": 1, "outer_planes_before_relaxing": "RhSi, RhSi at 0.9 Å, RhSi at 2.3 Å", "on_the_relaxed_bare_face": "each element's outermost atom lies at a depth of 0.0 Å for Rh and 0.0 Å for Si", "note": "The lattice lengths are the unstrained crystal's, and the bare levels the strained film's.", "bare_work_function_eV": 4.52}, "fit": "2 cells of RhSi(100) on 2 of TeO₃(10-11), with [010] along [1-210], in 44.6 Å² and 112 atoms; the film is strained by +4.4% and −2.3% in the plane and −0.1% along its normal", "values": {"electron_barrier_eV": -0.31, "hole_barrier_eV": 3.46, "work_of_separation_J_per_m2": 3.36, "shortest_distance_across_A": 1.61, "interface_dipole_eV": -1.45}, "standard_errors": {"electron_barrier_eV": 0.31, "hole_barrier_eV": 0.31, "interface_dipole_eV": 0.31}, "definitions": {"electron_barrier_eV": "The substrate's conduction edge less the Fermi level.", "hole_barrier_eV": "The Fermi level less the substrate's valence edge.", "work_of_separation_J_per_m2": "The energy to part the interface into two relaxed slabs, with the film still strained.", "shortest_distance_across_A": "The shortest distance between an atom of the substrate and one of the film.", "interface_dipole_eV": "How far joining raises the film's levels against the substrate's, from where a common vacuum level puts them.", "standard_errors": "Rough allowances for tied endings, a field in a slab, charge in r²SCAN's bands or a semimetal's gap on the k-mesh. They aren't statistical, and leave out the method's own error."}, "search": ["the learned potential PET-MAD, with D3's dispersion, relaxed 32 placings, and has a work of separation of 3.78 J/m² for this one", "TeO₃(10-11) is made neutral by a partly filled outer plane, and ends, before relaxing and in 2 cells of its face, in O, O₂ at 0.6 Å, Te₂ at 1.0 Å, O₂ at 1.4 Å", "RhSi ends, before relaxing and in one cell of its face, in RhSi, RhSi at 0.9 Å, RhSi at 2.3 Å", "RhSi is chiral, and the search may have laid it in either hand"], "other_endings": [], "bonding": "shortest distance across 1.61 Å (Si–O, the film's atom first); contacts within 1.17 times their covalent radii and 0.7 Å of both atoms' shortest: Si–O 6.7 per nm² at 1.61–1.66 Å, Rh–O 9.0 per nm² at 2.17–2.28 Å, Rh–Te 2.2 per nm² at 2.96 Å", "structure": {"cell_A": [[4.883, 0.0, 0.0], [0.0, 9.14, 0.0], [0.0, 0.0, 43.2]], "symbols": "O O O Te Te O O O O O O Te Te O O O O O O Te Te O O O O O O Te Te O O O O O O Te Te O O O O O O Te Te O O O O O O Te Te O O O O O O Te Te O O O O O O Te Te O O O Rh Si Si Rh Rh Si Si Rh Rh Si Si Rh Rh Si Si Rh Rh Si Si Rh Rh Si Si Rh Rh Si Si Rh Rh Si Si Rh Rh Si Si Rh Rh Si Si Rh", "substrate_atoms": 72, "positions_from_the_learned_potential_A": [[0.32, 8.35, 6.58], [1.04, 1.89, 6.66], [4.72, 7.19, 6.93], [0.06, 0.93, 7.83], [2.39, 5.6, 7.86], [3.23, 0.05, 8.22], [0.84, 4.58, 8.17], [4.15, 2.49, 8.72], [1.75, 7.11, 8.78], [0.88, 0.4, 9.47], [3.33, 4.99, 9.37], [0.01, 3.9, 9.84], [2.48, 8.54, 9.9], [1.59, 2.91, 10.24], [4.04, 7.5, 10.24], [3.23, 0.86, 10.85], [0.74, 5.4, 10.79], [4.04, 3.31, 11.43], [1.6, 7.87, 11.45], [2.45, 2.3, 11.89], [0.01, 6.85, 11.88], [0.88, 1.29, 12.27], [3.32, 5.85, 12.28], [1.76, 3.76, 12.89], [4.2, 8.33, 12.89], [3.32, 1.66, 13.45], [0.88, 6.23, 13.45], [2.44, 5.23, 13.89], [4.88, 0.66, 13.89], [4.01, 4.23, 14.33], [1.56, 8.8, 14.33], [0.69, 2.13, 14.9], [3.13, 6.69, 14.9], [1.56, 4.59, 15.46], [4.01, 0.02, 15.46], [4.88, 3.59, 15.9], [2.44, 8.16, 15.9], [3.32, 2.59, 16.34], [0.88, 7.16, 16.34], [4.2, 5.06, 16.91], [1.76, 0.49, 16.91], [0.88, 2.96, 17.48], [3.32, 7.53, 17.48], [4.88, 6.53, 17.92], [2.44, 1.96, 17.92], [1.56, 5.53, 18.36], [4.01, 0.96, 18.36], [3.13, 3.43, 18.92], [0.69, 8.0, 18.92], [4.01, 5.9, 19.55], [1.58, 1.36, 19.55], [2.43, 4.89, 19.93], [0.01, 0.34, 19.92], [0.84, 3.88, 20.43], [3.29, 8.46, 20.31], [1.69, 6.33, 21.0], [4.12, 1.76, 21.01], [3.25, 4.26, 21.6], [0.86, 8.84, 21.57], [2.46, 7.83, 21.88], [4.82, 3.25, 21.99], [4.05, 6.8, 22.31], [1.46, 2.2, 22.53], [0.64, 4.66, 23.17], [3.21, 0.08, 23.0], [1.69, 7.18, 23.59], [3.9, 2.67, 23.69], [0.04, 6.31, 23.93], [2.43, 1.51, 24.06], [1.67, 5.31, 25.69], [0.17, 8.7, 25.37], [1.07, 2.73, 25.66], [1.17, 1.87, 36.59], [3.7, 2.67, 36.62], [1.11, 4.16, 35.91], [3.61, 0.4, 35.82], [2.67, 2.74, 34.37], [0.25, 1.82, 34.42], [2.72, 0.41, 33.55], [0.2, 4.06, 33.53], [1.2, 1.75, 32.13], [3.54, 2.71, 32.1], [1.08, 4.09, 31.23], [3.65, 0.49, 31.22], [2.64, 2.77, 29.85], [0.28, 1.82, 29.78], [2.71, 0.43, 28.94], [0.22, 4.06, 28.87], [1.2, 1.68, 27.57], [3.51, 2.63, 27.49], [0.76, 4.12, 26.36], [3.5, 0.36, 26.6], [1.17, 6.44, 36.59], [3.7, 7.24, 36.62], [1.11, 8.72, 35.91], [3.61, 4.97, 35.82], [2.67, 7.31, 34.37], [0.25, 6.39, 34.42], [2.72, 4.98, 33.55], [0.2, 8.63, 33.53], [1.2, 6.32, 32.13], [3.54, 7.28, 32.1], [1.07, 8.67, 31.24], [3.66, 5.05, 31.2], [2.6, 7.35, 29.86], [0.29, 6.38, 29.8], [2.67, 4.97, 28.96], [0.12, 8.6, 28.95], [1.16, 6.44, 27.58], [3.48, 7.27, 27.52], [1.22, 8.64, 26.62], [3.52, 4.99, 26.77]], "relaxed_positions_A": [[0.32, 8.35, 6.58], [1.04, 1.89, 6.66], [4.72, 7.19, 6.93], [0.06, 0.93, 7.83], [2.39, 5.6, 7.86], [3.23, 0.05, 8.22], [0.84, 4.58, 8.17], [4.15, 2.49, 8.72], [1.75, 7.11, 8.78], [0.88, 0.4, 9.47], [3.33, 4.99, 9.37], [0.01, 3.9, 9.84], [2.48, 8.54, 9.9], [1.59, 2.91, 10.24], [4.04, 7.5, 10.24], [3.23, 0.86, 10.85], [0.74, 5.4, 10.79], [4.04, 3.31, 11.43], [1.6, 7.87, 11.45], [2.45, 2.3, 11.89], [0.01, 6.85, 11.88], [0.88, 1.29, 12.27], [3.32, 5.85, 12.28], [1.76, 3.76, 12.89], [4.2, 8.33, 12.89], [3.32, 1.66, 13.45], [0.88, 6.23, 13.45], [2.44, 5.23, 13.89], [4.88, 0.66, 13.89], [4.01, 4.23, 14.33], [1.56, 8.8, 14.33], [0.69, 2.13, 14.9], [3.13, 6.69, 14.9], [1.56, 4.59, 15.46], [4.01, 0.02, 15.46], [4.88, 3.59, 15.9], [2.44, 8.16, 15.9], [3.32, 2.59, 16.34], [0.88, 7.16, 16.34], [4.2, 5.06, 16.91], [1.76, 0.49, 16.91], [0.88, 2.96, 17.48], [3.32, 7.53, 17.48], [4.88, 6.53, 17.92], [2.44, 1.96, 17.92], [1.56, 5.53, 18.36], [4.01, 0.96, 18.36], [3.13, 3.43, 18.92], [0.69, 8.0, 18.92], [4.0, 5.89, 19.51], [1.57, 1.35, 19.52], [2.43, 4.88, 19.94], [0.01, 0.34, 19.93], [0.85, 3.91, 20.44], [3.32, 8.47, 20.32], [1.74, 6.35, 20.97], [4.15, 1.77, 20.98], [3.27, 4.26, 21.57], [0.9, 8.83, 21.53], [2.49, 7.83, 21.89], [4.83, 3.25, 22.01], [4.08, 6.83, 22.31], [1.48, 2.24, 22.5], [0.6, 4.67, 23.16], [3.19, 0.08, 22.99], [1.73, 7.11, 23.53], [3.9, 2.63, 23.65], [0.05, 6.34, 23.96], [2.41, 1.5, 24.07], [1.59, 5.34, 25.6], [0.24, 8.6, 25.23], [1.1, 2.75, 25.65], [1.14, 1.87, 36.58], [3.67, 2.67, 36.61], [1.07, 4.16, 35.89], [3.57, 0.4, 35.81], [2.63, 2.74, 34.36], [0.21, 1.82, 34.41], [2.69, 0.42, 33.54], [0.17, 4.06, 33.51], [1.17, 1.75, 32.11], [3.51, 2.71, 32.09], [1.07, 4.09, 31.21], [3.6, 0.46, 31.21], [2.63, 2.75, 29.81], [0.23, 1.83, 29.75], [2.7, 0.42, 28.9], [0.21, 4.08, 28.82], [1.17, 1.67, 27.53], [3.54, 2.59, 27.47], [0.7, 4.15, 26.34], [3.51, 0.36, 26.56], [1.14, 6.44, 36.58], [3.67, 7.24, 36.61], [1.07, 8.73, 35.89], [3.57, 4.97, 35.81], [2.63, 7.31, 34.36], [0.21, 6.39, 34.41], [2.69, 4.99, 33.54], [0.17, 8.63, 33.51], [1.17, 6.32, 32.11], [3.51, 7.28, 32.09], [1.06, 8.67, 31.23], [3.62, 5.03, 31.19], [2.59, 7.32, 29.82], [0.24, 6.39, 29.79], [2.64, 4.96, 28.93], [0.13, 8.63, 28.93], [1.16, 6.44, 27.56], [3.46, 7.28, 27.49], [1.22, 8.64, 26.55], [3.46, 4.97, 26.71]], "largest_force_eV_per_A": 0.035}, "notes_on_the_results": {"warnings": ["Alone, the slab of TeO₃ carries a field, by which its bare levels were moved 0.40 eV.", "Alone, the slab of TeO₃ has states deep in its gap, as a face that isn't fully reconstructed does. Its bare levels, the dipole and the work may therefore be far from a real surface's, and so may the line-up where the crystals hardly bond.", "The Fermi level has reached r²SCAN's own conduction band, whose carriers hold it back, so the barriers are less sure. The edges are read just behind the relaxed atoms.", "A negative barrier's size isn't reliable, since the edges were corrected after the charge had settled, and the k-mesh misses the band's extremum. It means that there is little or no barrier, and that the other is about the gap.", "The joined cell has rearranged, moving an atom of O in TeO₃ by 2.1 Å, and another search could end elsewhere.", "The crystals have begun to react or mix, and the values include that. These atoms have lost at least half of their shortest bonds to their own crystal, and are bonded to the other: 1 O of TeO₃ (from Te to Si).", "Alone, the slab of TeO₃ has rearranged, moving an atom of O by 1.3 Å. Its bare levels are that slab's, and the work is measured against it."]}, "run_times": ["structure search with the learned potential PET-MAD and D3 (112 atoms): 383 s on 16 vCPUs (Intel Xeon).", "r²SCAN+rVV10 potentials and edges of a bulk crystal in our DFT code (8 atoms): 7 s on 16 vCPUs (Intel Xeon).", "HSE06 band edges of a bulk crystal in our DFT code (8 atoms): 11 s on 16 vCPUs (AMD EPYC).", "r²SCAN+rVV10 relaxation of a slab in our DFT code, 3 runs (40 to 112 atoms): 143 to 261 s each on 16 vCPUs (Intel Xeon).", "r²SCAN+rVV10 single point of a slab in our DFT code, 3 runs (40 to 112 atoms): 50 to 242 s each on 16 vCPUs (Intel Xeon)."]}